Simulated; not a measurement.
{"formula": "FrAs4O6I", "space_group": "P6/mmm", "property": "Bader charges", "method": {"name": "r²SCAN+rVV10, with Bader's analysis of the density", "program": "our DFT code", "known_error": "In our tests on over 100 crystals, our DFT code's and VASP's mean charges of an element differed by 0.01 e in the median, and by about 0.3 e at most, in perchlorates, where our DFT code's match a calculation with all the electrons."}, "notes": ["A Bader charge is not an oxidation state: in a salt it's usually smaller, and in an alloy it also counts how the atoms share the space.", "Our own script averages the atoms' charges, and gives any maximum of the density on a bond between two like atoms of a non-metal or metalloid to those atoms.", "The values leave out spin–orbit coupling.", "The remaining notes are on the crystal's structure and ground state.", "Nearly all the compounds of Fr from which the hull is built are copies of like elements' compounds, so a missing competing phase is likelier than usual.", "The gap in r²SCAN+rVV10 is typically 20 to 30% too narrow, by our tests."], "structure": {"cell": {"a": 5.302, "c": 9.848}, "sites": [["Fr", "1a", 0, 0, 0], ["As", "4h", "1/3", "2/3", 0.3027], ["O", "6i", 0.5, 0, 0.2043], ["I", "1b", 0, 0, 0.5]], "relaxed_in": "r²SCAN+rVV10", "starting_structure": "a guess, made by putting other elements into another crystal's structure, with its cell estimated from like compounds, by learned potentials and a fit to DFT's volumes"}, "values": {"mean_charges_e": {"Fr": 0.93, "As": 1.73, "O": -1.21, "I": -0.6}, "mean_basin_volumes_Å3": {"Fr": 39.7, "As": 15.7, "O": 15.4, "I": 42.7}}, "ground_state": {"method": "r²SCAN+rVV10", "program": "our DFT code", "energy_above_hull_meV_per_atom": 0, "magnetic_order": "none"}, "run_times": {"this_property": ["Our DFT code, r²SCAN+rVV10 single point with Bader charges (12 atoms, 196 k-points): 49 s on 4 vCPUs (Intel Xeon)."]}}